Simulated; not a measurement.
{"material": "P6₃/mmc La(0001) on Cmcm CaSO₄(001)", "family": "metals on semiconductors and insulators", "design": {"substrate": "CaSO4", "film": "La", "fit": 1}, "method": "One abrupt interface between two stoichiometric slabs in vacuum, at 0 K, with the film strained to the substrate. Indices are on the axes of each space group's standard setting. Each crystal was relaxed beforehand in r²SCAN+rVV10 in VASP. The learned potential PET-MAD ranked its faces and endings, and with D3 chose the arrangement, and but for magnetic metals and some other magnets set the film's thinning and inner displacements and each slab's far face, which DFT holds as they are. r²SCAN+rVV10 in our DFT code (PAW, 480 eV, dipole correction) relaxed up to 6 Å on each side of the interface, and the same atoms of each slab alone, for up to three pairs of endings. The values are those of the pair with the highest work of separation less the cost of its two cuts, which is the potential's less what the bare slabs gain in DFT. Band edges are those of the unstrained bulk crystals in HSE06, plus any spin–orbit shift from r²SCAN in VASP, lined up by the atoms' potentials in each slab's middle, and followed to the interface along any field there.", "check_against_measurements": {"summary": "The barriers were compared with published measurements on 249 pairs, whatever face was measured and with a pair's two barriers related by its measured gap, and were 0.45 eV off for electrons and 0.53 for holes (root mean square), with the largest misses on wide gaps. Their differences between two substrates under one metal beat predicting none, though for electrons only narrowly without the gaps of over 5 eV, but those between two metals on one substrate didn't: they were 0.44 eV off against 0.38, though 70% of those measured at 0.2 eV or more had the right sign. The works were compared with those of 62 pairs, mostly from liquid drops on ceramics or glass and then raised by 28% (the median by which the solid metals' calculated surface energies exceed their liquids' measured surface tensions), and were 0.76 J/m² too high on average, most of all on nitrides, SiC and diamond, and their differences were worse than predicting none (1.04 against 0.54 J/m²). The dipole is unchecked. Where two metals' barriers were calculated to differ by 0.65 eV or more, the measured difference was typically a third of that, so a ranking of metals is the calculation's, and may not hold in real contacts. The 25 electron barriers that were calculated at 0.6 eV or less, with 1.5 eV or more for holes, were 0.5 eV too low on average. About a fifth of the library was added after this comparison: most of its magnets, ordered alloys and semimetals, every crystal of over 24 atoms, and those with Pr, Nd or a noble gas. Eleven electron barriers with those metals, seven of them Cr's, were then 0.77 eV off, or 0.43 without Cr on BN, which was 2.2 eV too low. Three more were stopped unfinished.", "properties": {"electron barrier": {"bar": "missed, with an error in a change of substrate of 0.63 eV, against a bar of 0.40 and 1.31 for predicting no change", "least_change_taken_as_resolved": "0.65 eV"}, "hole barrier": {"bar": "missed, with an error in a change of substrate of 0.80 eV, against a bar of 0.40 and 1.71 for predicting no change", "least_change_taken_as_resolved": "0.8 eV"}}, "failed": {"a barrier's change between two metals on one substrate": "an error of 0.44 eV, against a bar of 0.40 and 0.38 for predicting no change", "work of separation": "an error in a change of 1.04 J/m², against a bar of 0.45 and 0.54 for predicting no change"}}, "known_limit": "Against measurements of liquid metals on crystals with a gap, this method's works of separation did worse than predicting no change. They are those of ideal, clean faces, and can be many times the measured ones, above all on diamond, SiC and nitrides.", "warnings": ["Nothing tests how far the two crystals would react in time, or whether this interface could be grown. Other faces, endings or oxygen contents can give very different values."], "substrate": {"formula": "CaSO4", "space_group": "Cmcm", "lattice_lengths_A": [6.945, 6.18, 6.971], "face": "(001)", "cells_in_the_ending": 1, "outer_planes_before_relaxing": "O, CaSO₂ at 1.2 Å, O at 2.4 Å", "on_the_relaxed_bare_face": "each element's outermost atom lies at a depth of 0.0 Å for O, 1.1 Å for S and 1.2 Å for Ca", "hse06_gap_eV": 8.22, "r2scan_rvv10_gap_without_spin_orbit_coupling_eV": 6.95, "spin_orbit_coupling_included": false, "bare_ionisation_energy_eV": 8.57, "bare_electron_affinity_eV": 0.36}, "film": {"formula": "La", "space_group": "P6_3/mmc", "lattice_lengths_A": [3.75, 3.75, 11.956], "face": "(0001)", "cells_in_the_ending": 1, "outer_planes_before_relaxing": "La, La at 3.0 Å", "note": "The lattice lengths are the unstrained crystal's, and the bare levels the strained film's.", "bare_work_function_eV": 3.41}, "fit": "9 cells of La(0001) on 5 of CaSO₄(001), with [1-100] along [010], in 107.3 Å² and 216 atoms; the film is strained by +2.9% and −4.9% in the plane and +1.1% along its normal", "values": {"electron_barrier_eV": 2.05, "hole_barrier_eV": 6.17, "work_of_separation_J_per_m2": 0.65, "shortest_distance_across_A": 2.7, "interface_dipole_eV": 1.01}, "standard_errors": {}, "definitions": {"electron_barrier_eV": "The substrate's conduction edge less the Fermi level.", "hole_barrier_eV": "The Fermi level less the substrate's valence edge.", "work_of_separation_J_per_m2": "The energy to part the interface into two relaxed slabs, with the film still strained.", "shortest_distance_across_A": "The shortest distance between an atom of the substrate and one of the film.", "interface_dipole_eV": "How far joining raises the film's levels against the substrate's, from where a common vacuum level puts them."}, "search": ["the learned potential PET-MAD, with D3's dispersion, relaxed 32 placings, and has a work of separation of 0.94 J/m² for this one", "CaSO₄ ends, before relaxing and in one cell of its face, in O, CaSO₂ at 1.2 Å, O at 2.4 Å", "La ends, before relaxing and in one cell of its face, in La, La at 3.0 Å"], "other_endings": [], "bonding": "shortest distance across 2.70 Å (La–O, the film's atom first); contacts within 1.17 times their covalent radii and 0.7 Å of both atoms' shortest: La–O 9.3 per nm² at 2.70–3.08 Å", "structure": {"cell_A": [[-4.108, 4.617, 0.0], [-15.025, -9.234, 0.0], [0.0, 0.0, 44.8]], "symbols": "O Ca S O O O O Ca S O O O O Ca S O O O O Ca S O O O O Ca S O O O O Ca S O O O O Ca S O O O O Ca S O O O O Ca S O O O O Ca S O O O O Ca S O O O O Ca S O O O O Ca S O O O O Ca S O O O O Ca S O O O O Ca S O O O O Ca S O O O O Ca S O O O O Ca S O O O O Ca S O O O O Ca S O O O O Ca S O O O O Ca S O O O O Ca S O O O O Ca S O O O O Ca S O O O O Ca S O O O O Ca S O O O O Ca S O O O O Ca S O O O La La La La La La La La La La La La La La La La La La La La La La La La La La La La La La La La La La La La", "substrate_atoms": 180, "positions_from_the_learned_potential_A": [[-10.63, -3.74, 7.19], [-9.24, -5.3, 8.41], [-11.24, -3.05, 8.32], [-12.72, -3.16, 8.31], [-10.95, -1.59, 8.3], [-10.69, -3.66, 9.57], [-13.1, -0.96, 10.68], [-10.45, -3.93, 11.86], [-12.51, -1.62, 11.87], [-11.04, -1.48, 11.87], [-12.82, -3.06, 11.87], [-13.1, -0.95, 13.04], [-10.68, -3.67, 14.17], [-9.22, -5.31, 15.35], [-11.27, -3.01, 15.35], [-12.73, -3.15, 15.35], [-10.96, -1.57, 15.35], [-10.68, -3.67, 16.53], [-13.1, -0.95, 17.66], [-10.45, -3.93, 18.84], [-12.52, -1.61, 18.84], [-11.05, -1.47, 18.84], [-12.82, -3.05, 18.84], [-13.1, -0.95, 20.02], [-10.68, -3.67, 21.14], [-9.21, -5.32, 22.24], [-11.25, -3.03, 22.34], [-12.72, -3.17, 22.39], [-10.94, -1.58, 22.39], [-10.64, -3.7, 23.53], [-13.03, -1.05, 24.74], [-10.4, -3.98, 25.79], [-12.49, -1.68, 25.94], [-11.01, -1.53, 26.02], [-12.79, -3.14, 25.99], [-13.08, -1.03, 27.14], [-10.09, 0.87, 7.19], [-8.7, -0.69, 8.41], [-6.59, -3.05, 8.32], [-8.08, -3.16, 8.31], [-6.31, -1.59, 8.3], [-6.05, -3.66, 9.57], [-8.45, -0.96, 10.68], [-9.91, 0.69, 11.86], [-7.86, -1.62, 11.87], [-6.39, -1.48, 11.87], [-8.17, -3.06, 11.87], [-8.46, -0.95, 13.04], [-6.03, -3.67, 14.17], [-8.68, -0.69, 15.35], [-6.62, -3.01, 15.35], [-8.09, -3.15, 15.35], [-6.31, -1.57, 15.35], [-6.03, -3.67, 16.53], [-8.46, -0.95, 17.66], [-9.91, 0.69, 18.84], [-7.87, -1.61, 18.84], [-6.4, -1.47, 18.84], [-8.17, -3.05, 18.84], [-8.46, -0.95, 20.02], [-6.03, -3.67, 21.14], [-8.68, -0.69, 22.23], [-6.62, -3.01, 22.32], [-8.09, -3.16, 22.36], [-6.3, -1.57, 22.35], [-6.02, -3.68, 23.51], [-8.46, -0.9, 24.69], [-9.9, 0.72, 25.71], [-7.84, -1.61, 25.81], [-6.37, -1.48, 25.8], [-8.15, -3.06, 25.78], [-8.38, -1.01, 27.08], [-5.44, 0.87, 7.19], [-4.05, -0.69, 8.41], [-6.05, 1.57, 8.32], [-7.54, 1.45, 8.31], [-5.77, 3.03, 8.3], [-5.51, 0.96, 9.57], [-3.8, -0.96, 10.68], [-5.26, 0.69, 11.86], [-3.21, -1.62, 11.87], [-5.85, 3.14, 11.87], [-7.63, 1.56, 11.87], [-3.81, -0.95, 13.04], [-5.49, 0.95, 14.17], [-4.03, -0.69, 15.35], [-6.08, 1.61, 15.35], [-7.55, 1.47, 15.35], [-5.77, 3.05, 15.35], [-5.49, 0.95, 16.53], [-3.81, -0.95, 17.66], [-5.26, 0.69, 18.84], [-3.22, -1.61, 18.84], [-5.86, 3.15, 18.84], [-7.63, 1.57, 18.84], [-3.81, -0.95, 20.02], [-5.49, 0.95, 21.14], [-4.02, -0.71, 22.25], [-6.06, 1.59, 22.34], [-7.53, 1.45, 22.39], [-5.75, 3.03, 22.39], [-5.46, 0.92, 23.53], [-3.76, -1.06, 24.74], [-5.21, 0.66, 25.79], [-3.15, -1.62, 25.95], [-5.78, 3.14, 25.94], [-7.56, 1.54, 26.08], [-3.71, -0.93, 27.14], [-0.79, 0.87, 7.19], [-3.51, 3.93, 8.41], [-1.4, 1.57, 8.32], [-2.89, 1.45, 8.31], [-16.14, -6.21, 8.3], [-0.86, 0.96, 9.57], [-3.26, 3.66, 10.68], [-15.64, -8.55, 11.86], [-2.67, 3.0, 11.87], [-16.23, -6.09, 11.87], [-2.98, 1.56, 11.87], [-3.27, 3.67, 13.04], [-0.84, 0.95, 14.17], [-3.49, 3.93, 15.35], [-1.43, 1.61, 15.35], [-2.9, 1.47, 15.35], [-16.15, -6.19, 15.35], [-0.84, 0.95, 16.53], [-3.27, 3.67, 17.66], [-0.61, 0.69, 18.84], [-2.68, 3.01, 18.84], [-16.24, -6.09, 18.84], [-2.99, 1.57, 18.84], [-3.27, 3.67, 20.02], [-0.84, 0.95, 21.14], [-18.51, -5.31, 22.22], [-16.45, -7.63, 22.32], [-2.89, 1.45, 22.36], [-16.14, -6.19, 22.35], [-15.84, -8.3, 23.51], [-18.17, -5.56, 24.6], [-15.53, -8.56, 25.7], [-2.64, 2.94, 25.77], [-16.18, -6.18, 25.9], [-2.95, 1.51, 25.71], [-3.22, 3.59, 26.98], [-15.28, -3.74, 7.19], [-13.89, -5.3, 8.41], [-15.89, -3.05, 8.32], [-13.26, -7.78, 8.31], [-11.49, -6.21, 8.3], [-15.34, -3.66, 9.57], [-13.64, -5.57, 10.68], [-15.1, -3.93, 11.86], [-13.05, -6.23, 11.87], [-11.58, -6.09, 11.87], [-13.36, -7.68, 11.87], [-13.64, -5.56, 13.04], [-15.33, -3.67, 14.17], [-13.87, -5.31, 15.35], [-15.91, -3.01, 15.35], [-13.27, -7.77, 15.35], [-11.5, -6.19, 15.35], [-15.33, -3.67, 16.53], [-13.64, -5.56, 17.66], [-15.1, -3.93, 18.84], [-13.06, -6.22, 18.84], [-11.59, -6.09, 18.84], [-13.36, -7.67, 18.84], [-13.64, -5.56, 20.02], [-15.33, -3.67, 21.14], [-13.86, -5.31, 22.22], [-15.9, -3.02, 22.33], [-13.26, -7.77, 22.37], [-11.48, -6.19, 22.37], [-15.3, -3.69, 23.51], [-13.63, -5.65, 24.62], [-15.09, -4.03, 25.71], [-12.99, -6.29, 25.77], [-11.53, -6.13, 25.74], [-13.27, -7.75, 25.81], [-13.57, -5.69, 27.01], [-5.11, -0.93, 37.61], [-6.5, 0.62, 34.82], [-4.98, 2.1, 31.78], [-7.75, 1.04, 28.83], [-5.72, 2.67, 37.61], [-3.0, -0.41, 34.82], [-1.42, 1.18, 31.83], [-4.35, 0.22, 29.45], [-17.87, -4.0, 37.61], [-15.15, -7.08, 34.82], [-13.8, -5.34, 31.52], [-16.34, -6.4, 28.9], [-2.23, 1.64, 37.61], [-3.62, 3.18, 34.82], [-17.52, -4.41, 31.63], [-5.03, 3.56, 28.93], [-10.88, -6.06, 37.61], [-12.27, -4.51, 34.82], [-10.77, -2.98, 31.87], [-13.09, -3.9, 28.84], [-14.37, -5.03, 37.61], [-15.76, -3.49, 34.82], [-14.37, -2.07, 31.82], [-12.87, -7.59, 29.03], [-7.99, -3.49, 37.61], [-9.38, -1.95, 34.82], [-7.8, -0.53, 31.59], [-10.57, -1.29, 28.77], [-11.49, -2.46, 37.61], [-12.88, -0.92, 34.82], [-7.11, -4.09, 31.94], [-9.97, -4.72, 29.47], [-8.61, 0.1, 37.61], [-5.89, -2.97, 34.82], [-4.24, -1.55, 31.94], [-7.02, -2.52, 29.26]], "relaxed_positions_A": [[-10.63, -3.74, 7.19], [-9.24, -5.3, 8.41], [-11.24, -3.05, 8.32], [-12.72, -3.16, 8.31], [-10.95, -1.59, 8.3], [-10.69, -3.66, 9.57], [-13.1, -0.96, 10.68], [-10.45, -3.93, 11.86], [-12.51, -1.62, 11.87], [-11.04, -1.48, 11.87], [-12.82, -3.06, 11.87], [-13.1, -0.95, 13.04], [-10.68, -3.67, 14.17], [-9.22, -5.31, 15.35], [-11.27, -3.01, 15.35], [-12.73, -3.15, 15.35], [-10.96, -1.57, 15.35], [-10.68, -3.67, 16.53], [-13.1, -0.95, 17.66], [-10.45, -3.93, 18.84], [-12.52, -1.61, 18.84], [-11.05, -1.47, 18.84], [-12.82, -3.05, 18.84], [-13.1, -0.95, 20.02], [-10.68, -3.67, 21.14], [-9.22, -5.3, 22.34], [-11.26, -3.01, 22.33], [-12.74, -3.15, 22.33], [-10.96, -1.56, 22.32], [-10.67, -3.67, 23.51], [-13.03, -0.94, 24.66], [-10.43, -3.94, 25.86], [-12.53, -1.62, 25.87], [-11.04, -1.48, 25.96], [-12.83, -3.07, 25.82], [-13.16, -0.98, 27.04], [-10.09, 0.87, 7.19], [-8.7, -0.69, 8.41], [-6.59, -3.05, 8.32], [-8.08, -3.16, 8.31], [-6.31, -1.59, 8.3], [-6.05, -3.66, 9.57], [-8.45, -0.96, 10.68], [-9.91, 0.69, 11.86], [-7.86, -1.62, 11.87], [-6.39, -1.48, 11.87], [-8.17, -3.06, 11.87], [-8.46, -0.95, 13.04], [-6.03, -3.67, 14.17], [-8.68, -0.69, 15.35], [-6.62, -3.01, 15.35], [-8.09, -3.15, 15.35], [-6.31, -1.57, 15.35], [-6.03, -3.67, 16.53], [-8.46, -0.95, 17.66], [-9.91, 0.69, 18.84], [-7.87, -1.61, 18.84], [-6.4, -1.47, 18.84], [-8.17, -3.05, 18.84], [-8.46, -0.95, 20.02], [-6.03, -3.67, 21.14], [-8.69, -0.68, 22.32], [-6.63, -3.0, 22.32], [-8.1, -3.14, 22.31], [-6.32, -1.55, 22.31], [-6.04, -3.66, 23.5], [-8.49, -0.88, 24.63], [-9.92, 0.72, 25.8], [-7.87, -1.59, 25.77], [-6.39, -1.45, 25.73], [-8.18, -3.03, 25.73], [-8.42, -0.97, 27.01], [-5.44, 0.87, 7.19], [-4.05, -0.69, 8.41], [-6.05, 1.57, 8.32], [-7.54, 1.45, 8.31], [-5.77, 3.03, 8.3], [-5.51, 0.96, 9.57], [-3.8, -0.96, 10.68], [-5.26, 0.69, 11.86], [-3.21, -1.62, 11.87], [-5.85, 3.14, 11.87], [-7.63, 1.56, 11.87], [-3.81, -0.95, 13.04], [-5.49, 0.95, 14.17], [-4.03, -0.69, 15.35], [-6.08, 1.61, 15.35], [-7.55, 1.47, 15.35], [-5.77, 3.05, 15.35], [-5.49, 0.95, 16.53], [-3.81, -0.95, 17.66], [-5.26, 0.69, 18.84], [-3.22, -1.61, 18.84], [-5.86, 3.15, 18.84], [-7.63, 1.57, 18.84], [-3.81, -0.95, 20.02], [-5.49, 0.95, 21.14], [-4.04, -0.69, 22.33], [-6.08, 1.61, 22.33], [-7.55, 1.47, 22.33], [-5.77, 3.05, 22.33], [-5.49, 0.94, 23.51], [-3.82, -1.01, 24.65], [-5.23, 0.68, 25.85], [-3.18, -1.58, 25.85], [-5.82, 3.16, 25.79], [-7.6, 1.58, 25.97], [-3.73, -0.87, 27.03], [-0.79, 0.87, 7.19], [-3.51, 3.93, 8.41], [-1.4, 1.57, 8.32], [-2.89, 1.45, 8.31], [-16.14, -6.21, 8.3], [-0.86, 0.96, 9.57], [-3.26, 3.66, 10.68], [-15.64, -8.55, 11.86], [-2.67, 3.0, 11.87], [-16.23, -6.09, 11.87], [-2.98, 1.56, 11.87], [-3.27, 3.67, 13.04], [-0.84, 0.95, 14.17], [-3.49, 3.93, 15.35], [-1.43, 1.61, 15.35], [-2.9, 1.47, 15.35], [-16.15, -6.19, 15.35], [-0.84, 0.95, 16.53], [-3.27, 3.67, 17.66], [-0.61, 0.69, 18.84], [-2.68, 3.01, 18.84], [-16.24, -6.09, 18.84], [-2.99, 1.57, 18.84], [-3.27, 3.67, 20.02], [-0.84, 0.95, 21.14], [-18.52, -5.3, 22.31], [-16.45, -7.62, 22.33], [-2.9, 1.47, 22.34], [-16.15, -6.18, 22.32], [-15.85, -8.29, 23.51], [-18.21, -5.53, 24.61], [-15.59, -8.56, 25.81], [-2.64, 2.98, 25.78], [-16.19, -6.13, 25.84], [-2.96, 1.54, 25.7], [-3.22, 3.63, 26.98], [-15.28, -3.74, 7.19], [-13.89, -5.3, 8.41], [-15.89, -3.05, 8.32], [-13.26, -7.78, 8.31], [-11.49, -6.21, 8.3], [-15.34, -3.66, 9.57], [-13.64, -5.57, 10.68], [-15.1, -3.93, 11.86], [-13.05, -6.23, 11.87], [-11.58, -6.09, 11.87], [-13.36, -7.68, 11.87], [-13.64, -5.56, 13.04], [-15.33, -3.67, 14.17], [-13.87, -5.31, 15.35], [-15.91, -3.01, 15.35], [-13.27, -7.77, 15.35], [-11.5, -6.19, 15.35], [-15.33, -3.67, 16.53], [-13.64, -5.56, 17.66], [-15.1, -3.93, 18.84], [-13.06, -6.22, 18.84], [-11.59, -6.09, 18.84], [-13.36, -7.67, 18.84], [-13.64, -5.56, 20.02], [-15.33, -3.67, 21.14], [-13.87, -5.3, 22.31], [-15.92, -3.01, 22.33], [-13.28, -7.76, 22.32], [-11.5, -6.18, 22.33], [-15.33, -3.68, 23.5], [-13.67, -5.61, 24.62], [-15.08, -3.96, 25.81], [-13.02, -6.25, 25.78], [-11.55, -6.1, 25.71], [-13.31, -7.7, 25.82], [-13.59, -5.61, 26.99], [-6.13, -0.53, 37.99], [-7.52, 1.01, 35.21], [-5.65, 1.69, 32.25], [-7.73, 1.03, 28.93], [-6.75, 3.06, 37.99], [-4.03, -0.01, 35.21], [-1.9, 0.73, 32.06], [-4.29, 0.16, 29.49], [-18.89, -3.61, 37.99], [-16.17, -6.68, 35.21], [-14.1, -5.95, 32.13], [-16.14, -6.3, 29.12], [-3.25, 2.04, 37.99], [-4.64, 3.58, 35.21], [-17.75, -5.1, 32.17], [-4.78, 3.34, 29.17], [-11.9, -5.66, 37.99], [-13.29, -4.12, 35.21], [-11.3, -3.35, 32.25], [-13.12, -4.01, 29.13], [-15.39, -4.63, 37.99], [-16.78, -3.09, 35.21], [-14.88, -2.54, 32.05], [-13.06, -7.71, 29.16], [-9.02, -3.09, 37.99], [-10.4, -1.55, 35.21], [-8.41, -0.91, 32.05], [-10.44, -1.39, 28.94], [-12.51, -2.07, 37.99], [-13.9, -0.52, 35.21], [-7.77, -4.61, 32.22], [-9.98, -4.86, 29.49], [-9.63, 0.5, 37.99], [-6.91, -2.58, 35.21], [-4.82, -1.98, 32.22], [-6.97, -2.53, 29.45]], "largest_force_eV_per_A": 0.079}, "run_times": ["structure search with the learned potential PET-MAD and D3 (216 atoms): 768 s on 16 vCPUs (AMD EPYC).", "r²SCAN+rVV10 potentials and edges of a bulk crystal in our DFT code (12 atoms): 5 s on 16 vCPUs (AMD EPYC).", "HSE06 band edges of a bulk crystal in our DFT code (12 atoms): 8 s on 16 vCPUs (AMD EPYC).", "r²SCAN+rVV10 relaxation of a slab in our DFT code, 3 runs (180 to 216 atoms): 294 to 3,481 s each on 16 vCPUs (AMD EPYC).", "r²SCAN+rVV10 single point of a slab in our DFT code (216 atoms): 399 s on 60 vCPUs (Intel Xeon).", "r²SCAN+rVV10 single point of a slab in our DFT code (180 atoms): 191 s on 16 vCPUs (AMD EPYC).", "r²SCAN+rVV10 relaxation of a slab in our DFT code (36 atoms): 484 s on 16 vCPUs (AMD EPYC).", "r²SCAN+rVV10 single point of a slab in our DFT code (36 atoms): 120 s on 16 vCPUs (AMD EPYC)."]}